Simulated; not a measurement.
{"series": "Wet etching by OH⁻, with 3 further water molecules: GaCl₂(H₂O) bound to an element of group V", "what_changes": "the group that leaves", "about": "These values are gathered from the members' own records, and the series may have further members that aren't given here. A pair of members is compared in the methods that have both. The methods disagree on it if two put it in opposite orders, each by more than any stated margin, and it's otherwise too close to tell if one is within that margin. Signs are counted likewise. A percentage is null where the mean size is within the margin. Agreement between methods doesn't show that they're right.", "quantities": [{"quantity": "the free-energy barrier at 25 °C, in kJ/mol, as the largest rise from the separate reactants, their complex or an intermediate", "methods_and_checks": ["Each cluster is a free molecule, whose name gives the bond that breaks after a dash, or as atoms 1 and 2 of its SMILES, and one step's rate isn't a film's etch rate. The functionals' values are def2-TZVPD single points by PySCF 2.15.1, in SMD water unless another continuum is named, on B3LYP-D4's structures, which a learned potential proposed, and with B3LYP-D4's vibrations. Any CCSD(T) is Psi4 1.11's DLPNO, with MP2's correction to the basis limit and ωB97M-V's solvation. The separate reactants are the cluster alone, and the etchant with its waters, each at 1 mol/L but for water, which is pure. Every method's barrier is along the path whose top is the lowest found by ωB97M-V, though it may start from a minimum beside that path, and every method's highest free energy is on that same path, which needn't be the lowest by the other methods. These calculations missed their check against measurements. ωB97M-V's barriers are 13 kJ/mol (17%) off on average for molecules in water, and order 49 of 53 clearly different pairs rightly, but its differences are about as far off as the measured ones are large. Against films' etch rates it's 27 kJ/mol (30%) off for Si, Ge and their compounds, and 44 (54%) too low for metals' oxides. It orders only 24 of 35 clear pairs of films rightly, and wrongly makes nitride faster than silica in dilute HF, and Ge slower than Si in H₂O₂.", "A metal starts with at most four neighbours here, fewer than it has in many solids, and so may react far more easily than its film. Its levels include its uptake of water, which is taken to be fast, so they aren't like for like with a nonmetal's. It can take up only the case's own few waters, which it shares with any second metal, so it may still have too few.", "Water's own path also runs in such a bath, so a barrier above water's doesn't mean that this etchant slows the step."], "members": [{"member": "GaCl₂(H₂O)–NH₂", "note": "Hydrolysis. The cluster's form has NH₃(Ga) and OH(Ga) in place of the named form's NH₂(Ga) and OH₂(Ga), since none was found that is clearly lower by ωB97M-V.", "ωB97M-V": 25.9, "PBE0-D3(BJ)": 25.3, "r²SCAN-D4": 26.7, "LC-ωPBE-D3(BJ)": 27.0, "ωB97M-V in C-PCM": 26.5}, {"member": "GaCl₂(H₂O)–PH₂", "note": "Hydrolysis.", "ωB97M-V": 107.7, "PBE0-D3(BJ)": 108.0, "r²SCAN-D4": 103.0, "ωB97M-V in C-PCM": 106.1}, {"member": "GaCl₂(H₂O)–AsH₂", "note": "Hydrolysis.", "ωB97M-V": 106.2, "PBE0-D3(BJ)": 106.3, "r²SCAN-D4": 101.5, "LC-ωPBE-D3(BJ)": 108.5, "ωB97M-V in C-PCM": 96.1}, {"member": "GaCl₂(H₂O)–SbH₂", "note": "Hydrolysis.", "ωB97M-V": 99.0, "PBE0-D3(BJ)": 98.8, "r²SCAN-D4": 94.2, "LC-ωPBE-D3(BJ)": 103.8, "ωB97M-V in C-PCM": 88.2}]}, {"quantity": "the path's highest free energy above the separate reactants at 25 °C, in kJ/mol", "methods_and_checks": ["Each cluster is a free molecule, whose name gives the bond that breaks after a dash, or as atoms 1 and 2 of its SMILES, and one step's rate isn't a film's etch rate. The functionals' values are def2-TZVPD single points by PySCF 2.15.1, in SMD water unless another continuum is named, on B3LYP-D4's structures, which a learned potential proposed, and with B3LYP-D4's vibrations. Any CCSD(T) is Psi4 1.11's DLPNO, with MP2's correction to the basis limit and ωB97M-V's solvation. The separate reactants are the cluster alone, and the etchant with its waters, each at 1 mol/L but for water, which is pure. Every method's barrier is along the path whose top is the lowest found by ωB97M-V, though it may start from a minimum beside that path, and every method's highest free energy is on that same path, which needn't be the lowest by the other methods. These calculations missed their check against measurements. ωB97M-V's barriers are 13 kJ/mol (17%) off on average for molecules in water, and order 49 of 53 clearly different pairs rightly, but its differences are about as far off as the measured ones are large. Against films' etch rates it's 27 kJ/mol (30%) off for Si, Ge and their compounds, and 44 (54%) too low for metals' oxides. It orders only 24 of 35 clear pairs of films rightly, and wrongly makes nitride faster than silica in dilute HF, and Ge slower than Si in H₂O₂.", "A metal starts with at most four neighbours here, fewer than it has in many solids, and so may react far more easily than its film. Its levels include its uptake of water, which is taken to be fast, so they aren't like for like with a nonmetal's. It can take up only the case's own few waters, which it shares with any second metal, so it may still have too few.", "Water's own path also runs in such a bath, so a barrier above water's doesn't mean that this etchant slows the step."], "members": [{"member": "GaCl₂(H₂O)–NH₂", "ωB97M-V": -5.5, "PBE0-D3(BJ)": 3.0, "r²SCAN-D4": -3.2, "LC-ωPBE-D3(BJ)": 7.5, "ωB97M-V in C-PCM": -20.4}, {"member": "GaCl₂(H₂O)–PH₂", "ωB97M-V": 43.3, "PBE0-D3(BJ)": 44.0, "r²SCAN-D4": 38.2, "ωB97M-V in C-PCM": 25.3}, {"member": "GaCl₂(H₂O)–AsH₂", "ωB97M-V": 45.0, "PBE0-D3(BJ)": 45.0, "r²SCAN-D4": 39.6, "LC-ωPBE-D3(BJ)": 48.7, "ωB97M-V in C-PCM": 17.5}, {"member": "GaCl₂(H₂O)–SbH₂", "ωB97M-V": 36.9, "PBE0-D3(BJ)": 36.9, "r²SCAN-D4": 31.9, "LC-ωPBE-D3(BJ)": 42.1, "ωB97M-V in C-PCM": 9.7}]}]}